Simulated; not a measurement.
{"material": "Pnma Sb₂S₃(100) on I-42d CuGaTe₂(103)", "family": "junctions of semiconductors and insulators", "design": {"substrate": "CuGaTe2", "film": "Sb2S3", "fit": 1}, "method": "One abrupt interface between two stoichiometric slabs in vacuum, at 0 K, with the film strained to the substrate. Indices are on the axes of each space group's standard setting. Each crystal was relaxed beforehand in r²SCAN+rVV10 in VASP. The learned potential PET-MAD ranked its faces and endings, and with D3 chose the arrangement, and but for magnetic metals and some other magnets set the film's thinning and inner displacements and each slab's far face, which DFT holds as they are. r²SCAN+rVV10 in our DFT code (PAW, 480 eV, dipole correction) relaxed up to 6 Å on each side of the interface, and the same atoms of each slab alone, for up to three pairs of endings. The values are those of the pair with the highest work of separation less the cost of its two cuts, which is the potential's less what the bare slabs gain in DFT. Band edges are those of the unstrained bulk crystals in HSE06, plus any spin–orbit shift from r²SCAN in VASP, lined up by the atoms' potentials in each slab's middle, and followed to the interface along any field there.", "check_against_measurements": {"summary": "The valence offsets were compared with published measurements on 103 pairs, whatever face was measured, and the conduction offsets on 40, many of them derived from measured gaps. They were 0.91 and 0.93 eV off (root mean square). Half of the valence offsets were within 0.38 eV, but 19 missed by over 1 eV, and the worst by 3.9 eV. Sorted afterwards, those with a face that is said to be made neutral by a partly filled plane, or with a warning of a field, did no better than predicting no change, and those with a gap of over 6 eV were about 1.2 eV off. The work and the dipole are unchecked. About a fifth of the library was added after this comparison: most of its magnets, ordered alloys and semimetals, every crystal of over 24 atoms, and those with Pr, Nd or a noble gas.", "properties": {"valence offset": {"bar": "missed, with a mean error in a change of 0.92 eV, against a bar of 0.35 and 1.76 for predicting no change", "least_change_taken_as_resolved": "0.95 eV"}, "conduction offset": {"bar": "missed, with a mean error in a change of 0.70 eV, against a bar of 0.35 and 1.42 for predicting no change", "least_change_taken_as_resolved": "0.95 eV"}}}, "known_limit": "Our DFT code often warns that a k-mesh, which is shifted off Γ, lacks the crystal's symmetry. For 107 bulk crystals with that warning, the HSE06 gaps were within 0.1 eV of VASP's. Its effect on the slabs is untested.", "warnings": ["Nothing tests how far the two crystals would react in time, or whether this interface could be grown. Other faces, endings or oxygen contents can give very different values."], "substrate": {"formula": "CuGaTe2", "space_group": "I-42d", "lattice_lengths_A": [6.003, 6.003, 11.971], "face": "(103)", "cells_in_the_ending": 1, "outer_planes_before_relaxing": "Cu, Te at 0.4 Å, Cu at 0.8 Å, Te at 1.3 Å", "on_the_relaxed_bare_face": "each element's outermost atom lies at a depth of 0.0 Å for Te, 0.7 Å for Cu and 2.0 Å for Ga", "hse06_gap_eV": 1.2, "r2scan_rvv10_gap_without_spin_orbit_coupling_eV": 0.78, "spin_orbit_coupling_included": true, "bare_ionisation_energy_eV": 5.06, "bare_electron_affinity_eV": 3.86}, "film": {"formula": "Sb2S3", "space_group": "Pnma", "lattice_lengths_A": [11.443, 3.839, 11.22], "face": "(100)", "cells_in_the_ending": 1, "outer_planes_before_relaxing": "S, SbS at 0.8 Å, SbS at 1.9 Å, SbS at 2.8 Å", "on_the_relaxed_bare_face": "each element's outermost atom lies at a depth of 0.0 Å for S and 0.7 Å for Sb", "note": "The lattice lengths are the unstrained crystal's, and the bare levels the strained film's.", "hse06_gap_eV": 1.78, "r2scan_rvv10_gap_without_spin_orbit_coupling_eV": 1.47, "spin_orbit_coupling_included": true, "bare_ionisation_energy_eV": 5.77, "bare_electron_affinity_eV": 3.99}, "fit": "3 cells of Sb₂S₃(100) on 2 of CuGaTe₂(103), with [010] along [3-1-1], in 129.8 Å² and 232 atoms; the film is strained by +4.0% and −3.4% in the plane and +0.5% along its normal", "values": {"valence_offset_eV": -1.14, "conduction_offset_eV": -0.55, "work_of_separation_J_per_m2": 0.26, "shortest_distance_across_A": 2.21, "interface_dipole_eV": -0.43, "alignment": "staggered (type II), with the lower conduction edge in Sb₂S₃ and the higher valence edge in CuGaTe₂"}, "standard_errors": {}, "definitions": {"valence_offset_eV": "The film's valence edge less the substrate's.", "conduction_offset_eV": "The film's conduction edge less the substrate's.", "work_of_separation_J_per_m2": "The energy to part the interface into two relaxed slabs, with the film still strained.", "shortest_distance_across_A": "The shortest distance between an atom of the substrate and one of the film.", "interface_dipole_eV": "How far joining raises the film's levels against the substrate's, from where a common vacuum level puts them."}, "search": ["the learned potential PET-MAD, with D3's dispersion, relaxed 32 placings of 2 pairs of endings, and has a work of separation of 0.32 J/m² for this one", "CuGaTe₂ ends, before relaxing and in one cell of its face, in Cu, Te at 0.4 Å, Cu at 0.8 Å, Te at 1.3 Å", "Sb₂S₃ ends, before relaxing and in one cell of its face, in S, SbS at 0.8 Å, SbS at 1.9 Å, SbS at 2.8 Å"], "other_endings": ["in the same DFT with CuGaTe₂ ending in Te, Ga at 0.4 Å, Te at 0.8 Å, Ga at 1.2 Å, which ranks 0.05 J/m² behind: valence offset −0.77 eV, conduction offset −0.19 eV, dipole −0.30 eV and work of separation 0.22 J/m², with a bare ionisation energy of 5.30 eV for CuGaTe₂ and S–Ga nearest across (its joined cell's furthest atom, of S, moved 0.84 Å)"], "bonding": "shortest distance across 2.21 Å (S–Cu, the film's atom first); contacts within 1.17 times their covalent radii and 0.7 Å of both atoms' shortest: S–Cu 2.3 per nm² at 2.21–2.34 Å", "structure": {"cell_A": [[3.002, 10.812, 0.0], [-12.006, 0.0, 0.0], [0.0, 0.0, 60.48]], "symbols": "Te Ga Te Ga Te Cu Te Cu Te Ga Te Ga Te Cu Te Cu Te Ga Te Ga Te Cu Te Cu Te Ga Te Ga Te Cu Te Cu Te Ga Te Ga Te Cu Te Cu Te Ga Te Ga Te Cu Te Cu Te Ga Te Ga Te Cu Te Cu Te Ga Te Ga Te Cu Te Cu Te Ga Te Ga Te Cu Te Cu Te Ga Te Ga Te Cu Te Cu Te Ga Te Ga Te Cu Te Cu Te Ga Te Ga Te Cu Te Cu Te Ga Te Ga Te Cu Te Cu Te Ga Te Ga Te Cu Te Cu S Sb S S Sb Sb S S Sb S S Sb S S Sb Sb S S Sb S S Sb S S Sb Sb S S Sb S S Sb S S Sb Sb S S Sb S S Sb S S Sb Sb S S Sb S S Sb S S Sb Sb S S Sb S S Sb S S Sb Sb S S Sb S S Sb S S Sb Sb S S Sb S S Sb S S Sb Sb S S Sb S S Sb S S Sb Sb S S Sb S S Sb S S Sb Sb S S Sb S S Sb S S Sb Sb S S Sb S", "substrate_atoms": 112, "positions_from_the_learned_potential_A": [[-7.65, 6.22, 6.99], [-6.5, 4.37, 8.12], [-1.58, 2.01, 7.82], [-6.4, 0.08, 9.05], [-4.58, 8.63, 8.73], [-2.91, 6.65, 9.17], [-4.42, 4.57, 9.7], [-2.92, 2.48, 10.0], [-4.4, 0.45, 10.63], [-5.98, 9.02, 10.92], [-7.6, 7.0, 11.36], [-5.98, 4.95, 11.78], [-1.5, 2.82, 12.14], [-6.0, 0.78, 12.61], [-4.43, 9.52, 13.02], [-3.0, 7.44, 13.44], [-4.5, 5.42, 13.89], [-3.0, 3.28, 14.27], [-4.57, 1.21, 14.68], [-6.0, 9.94, 15.1], [-7.5, 7.8, 15.48], [-6.0, 5.78, 15.93], [-1.43, 3.71, 16.35], [-6.0, 1.63, 16.76], [-4.5, 10.42, 17.22], [-3.0, 8.28, 17.59], [-4.57, 6.21, 18.01], [-3.0, 4.13, 18.42], [-4.5, 1.99, 18.8], [-6.0, 10.78, 19.25], [-7.43, 8.71, 19.67], [-6.0, 6.63, 20.08], [-1.5, 4.61, 20.54], [-6.0, 2.47, 20.92], [-1.57, 0.39, 21.33], [-3.0, 9.13, 21.75], [-4.5, 6.99, 22.12], [-3.0, 4.97, 22.58], [-4.43, 2.89, 22.99], [-3.0, 0.81, 23.41], [-7.5, 9.61, 23.86], [-6.0, 7.47, 24.24], [-1.62, 5.43, 24.68], [-5.91, 3.33, 25.18], [-1.52, 1.22, 25.46], [-2.98, 9.96, 25.93], [-4.38, 7.85, 26.33], [-2.85, 5.8, 26.94], [-4.44, 3.79, 27.39], [-2.76, 1.72, 27.75], [-7.61, 10.42, 27.98], [-6.4, 8.12, 27.97], [-7.69, 6.21, 28.94], [-6.19, 4.13, 29.29], [-1.38, 2.04, 29.98], [-6.23, 0.45, 29.63], [-1.65, 6.22, 6.99], [-0.5, 4.37, 8.12], [-7.59, 2.01, 7.82], [-0.39, 0.08, 9.05], [1.43, 8.63, 8.73], [-8.91, 6.65, 9.17], [-10.42, 4.57, 9.7], [-8.92, 2.48, 10.0], [-10.4, 0.45, 10.63], [0.02, 9.02, 10.92], [-1.59, 7.0, 11.36], [0.02, 4.95, 11.78], [-7.5, 2.82, 12.14], [-0.0, 0.78, 12.61], [1.57, 9.52, 13.02], [-9.0, 7.44, 13.44], [1.5, 5.42, 13.89], [-9.0, 3.28, 14.27], [-10.57, 1.21, 14.68], [-0.0, 9.94, 15.1], [-1.5, 7.8, 15.48], [-0.0, 5.78, 15.93], [-7.43, 3.71, 16.35], [0.0, 1.63, 16.76], [1.5, 10.42, 17.22], [-9.0, 8.28, 17.59], [1.43, 6.21, 18.01], [-9.0, 4.13, 18.42], [-10.51, 1.99, 18.8], [0.0, 10.78, 19.25], [-1.43, 8.71, 19.67], [0.0, 6.63, 20.08], [-7.5, 4.61, 20.54], [-0.0, 2.47, 20.92], [-7.57, 0.39, 21.33], [-9.0, 9.13, 21.75], [1.5, 6.99, 22.12], [-9.0, 4.97, 22.58], [-10.44, 2.89, 22.99], [-9.0, 0.81, 23.41], [-1.5, 9.61, 23.86], [-0.0, 7.47, 24.24], [-7.53, 5.37, 24.65], [-0.05, 3.36, 25.02], [-7.44, 1.17, 25.34], [-9.04, 10.0, 25.9], [1.57, 7.89, 26.31], [-8.92, 5.83, 26.75], [-10.54, 3.84, 27.06], [-9.05, 1.67, 27.31], [-1.53, 10.49, 28.0], [-0.44, 8.12, 27.97], [-1.57, 6.21, 29.17], [-0.39, 4.02, 28.78], [-7.93, 2.26, 29.45], [-11.3, 0.56, 30.28], [0.42, 4.09, 53.49], [-10.44, 1.81, 52.8], [-2.9, 3.16, 52.8], [-7.15, 6.7, 51.7], [-1.26, 4.65, 51.64], [-5.47, 4.18, 50.76], [-11.3, 2.04, 50.54], [-3.64, 5.61, 49.74], [-8.12, 6.98, 49.45], [-6.88, 4.66, 48.76], [-0.92, 4.67, 47.75], [-3.14, 3.4, 47.08], [-10.69, 1.99, 46.86], [-4.35, 5.69, 45.97], [0.56, 4.15, 45.77], [-7.11, 4.68, 45.01], [-2.2, 3.14, 44.81], [-7.88, 6.84, 43.94], [-3.4, 5.42, 43.7], [-5.62, 4.16, 43.05], [0.37, 4.15, 42.0], [-10.42, 1.81, 41.33], [-2.85, 3.24, 41.11], [-7.2, 6.73, 40.23], [-1.09, 4.69, 40.02], [-5.45, 4.14, 39.28], [-11.35, 2.09, 39.06], [-3.68, 5.59, 38.2], [-8.14, 7.02, 37.97], [-6.92, 4.68, 37.3], [-0.85, 4.53, 36.35], [-3.2, 3.36, 35.63], [-10.67, 1.92, 35.32], [-4.41, 5.81, 34.41], [0.42, 4.3, 34.27], [-7.18, 4.72, 33.59], [-2.26, 3.17, 33.33], [-7.86, 6.83, 32.42], [-3.47, 5.36, 32.21], [-5.6, 4.09, 31.54], [-0.59, 0.49, 53.49], [-8.44, 9.02, 52.8], [-0.9, 10.37, 52.8], [-8.15, 3.1, 51.7], [-2.26, 1.04, 51.64], [-6.47, 0.57, 50.76], [-9.3, 9.25, 50.54], [-4.64, 2.0, 49.74], [-9.12, 3.38, 49.45], [-7.88, 1.06, 48.76], [-1.92, 1.07, 47.75], [-1.14, 10.61, 47.08], [-8.69, 9.2, 46.86], [-5.35, 2.09, 45.97], [-0.45, 0.55, 45.77], [-8.11, 1.08, 45.01], [-0.2, 10.35, 44.81], [-8.88, 3.24, 43.94], [-4.4, 1.81, 43.7], [-6.62, 0.56, 43.05], [-0.63, 0.55, 42.0], [-8.42, 9.02, 41.33], [-0.85, 10.45, 41.11], [-8.2, 3.13, 40.23], [-2.09, 1.08, 40.02], [-6.45, 0.54, 39.28], [-9.35, 9.3, 39.06], [-4.68, 1.98, 38.2], [-9.14, 3.42, 37.97], [-7.92, 1.07, 37.3], [-1.95, 1.13, 36.25], [-1.2, 10.56, 35.59], [-8.7, 9.3, 35.28], [-5.34, 2.03, 34.52], [-0.57, 0.57, 34.22], [-8.8, 1.24, 33.69], [-0.15, 10.31, 33.33], [-8.97, 3.35, 32.46], [-4.36, 1.69, 32.28], [-6.51, 0.25, 31.81], [1.42, 7.7, 53.49], [-9.44, 5.42, 52.8], [-1.9, 6.77, 52.8], [-6.14, 10.3, 51.7], [-0.26, 8.25, 51.64], [-4.47, 7.78, 50.76], [-10.3, 5.65, 50.54], [-2.64, 9.21, 49.74], [-7.12, 10.59, 49.45], [-5.88, 8.27, 48.76], [0.08, 8.28, 47.75], [-2.14, 7.01, 47.08], [-9.69, 5.6, 46.86], [-3.35, 9.29, 45.97], [1.56, 7.76, 45.77], [-6.11, 8.29, 45.01], [-1.2, 6.74, 44.81], [-6.88, 10.45, 43.94], [-2.4, 9.02, 43.7], [-4.62, 7.76, 43.05], [1.37, 7.75, 42.0], [-9.42, 5.41, 41.33], [-1.85, 6.85, 41.11], [-6.2, 10.34, 40.23], [-0.09, 8.29, 40.02], [-4.45, 7.75, 39.28], [-10.35, 5.7, 39.06], [-2.68, 9.19, 38.2], [-7.13, 10.62, 37.97], [-5.92, 8.28, 37.3], [0.12, 8.27, 36.27], [-2.07, 6.94, 35.64], [-9.7, 5.64, 35.3], [-3.19, 9.08, 34.51], [1.55, 7.8, 34.26], [-6.15, 8.39, 33.21], [-1.01, 6.51, 33.43], [-7.2, 10.65, 32.11], [-2.38, 8.89, 32.18], [-4.63, 7.78, 31.35]], "relaxed_positions_A": [[-7.65, 6.22, 6.99], [-6.5, 4.37, 8.12], [-1.58, 2.01, 7.82], [-6.4, 0.08, 9.05], [-4.58, 8.63, 8.73], [-2.91, 6.65, 9.17], [-4.42, 4.57, 9.7], [-2.92, 2.48, 10.0], [-4.4, 0.45, 10.63], [-5.98, 9.02, 10.92], [-7.6, 7.0, 11.36], [-5.98, 4.95, 11.78], [-1.5, 2.82, 12.14], [-6.0, 0.78, 12.61], [-4.43, 9.52, 13.02], [-3.0, 7.44, 13.44], [-4.5, 5.42, 13.89], [-3.0, 3.28, 14.27], [-4.57, 1.21, 14.68], [-6.0, 9.94, 15.1], [-7.5, 7.8, 15.48], [-6.0, 5.78, 15.93], [-1.43, 3.71, 16.35], [-6.0, 1.63, 16.76], [-4.5, 10.42, 17.22], [-3.0, 8.28, 17.59], [-4.57, 6.21, 18.01], [-3.0, 4.13, 18.42], [-4.5, 1.99, 18.8], [-6.0, 10.78, 19.25], [-7.43, 8.71, 19.67], [-6.0, 6.63, 20.08], [-1.5, 4.61, 20.54], [-6.0, 2.47, 20.92], [-1.57, 0.39, 21.33], [-3.0, 9.13, 21.75], [-4.5, 6.99, 22.12], [-3.0, 4.97, 22.58], [-4.43, 2.89, 22.99], [-3.0, 0.81, 23.41], [-7.5, 9.61, 23.86], [-6.0, 7.47, 24.24], [-1.63, 5.44, 24.68], [-5.9, 3.34, 25.18], [-1.52, 1.22, 25.46], [-2.99, 9.97, 25.92], [-4.38, 7.86, 26.34], [-2.87, 5.79, 26.94], [-4.44, 3.79, 27.41], [-2.75, 1.72, 27.76], [-7.6, 10.43, 27.95], [-6.41, 8.12, 27.95], [-7.7, 6.23, 28.94], [-6.24, 4.15, 29.26], [-1.35, 2.04, 30.0], [-6.24, 0.48, 29.61], [-1.65, 6.22, 6.99], [-0.5, 4.37, 8.12], [-7.59, 2.01, 7.82], [-0.39, 0.08, 9.05], [1.43, 8.63, 8.73], [-8.91, 6.65, 9.17], [-10.42, 4.57, 9.7], [-8.92, 2.48, 10.0], [-10.4, 0.45, 10.63], [0.02, 9.02, 10.92], [-1.59, 7.0, 11.36], [0.02, 4.95, 11.78], [-7.5, 2.82, 12.14], [0.0, 0.78, 12.61], [1.57, 9.52, 13.02], [-9.0, 7.44, 13.44], [1.5, 5.42, 13.89], [-9.0, 3.28, 14.27], [-10.57, 1.21, 14.68], [0.0, 9.94, 15.1], [-1.5, 7.8, 15.48], [0.0, 5.78, 15.93], [-7.43, 3.71, 16.35], [0.0, 1.63, 16.76], [1.5, 10.42, 17.22], [-9.0, 8.28, 17.59], [1.43, 6.21, 18.01], [-9.0, 4.13, 18.42], [-10.51, 1.99, 18.8], [0.0, 10.78, 19.25], [-1.43, 8.71, 19.67], [0.0, 6.63, 20.08], [-7.5, 4.61, 20.54], [0.0, 2.47, 20.92], [-7.57, 0.39, 21.33], [-9.0, 9.13, 21.75], [1.5, 6.99, 22.12], [-9.0, 4.97, 22.58], [-10.44, 2.89, 22.99], [-9.0, 0.81, 23.41], [-1.5, 9.61, 23.86], [0.0, 7.47, 24.24], [-7.54, 5.37, 24.66], [-0.06, 3.37, 25.01], [-7.42, 1.18, 25.33], [-9.06, 10.0, 25.88], [1.56, 7.88, 26.32], [-8.93, 5.82, 26.75], [-10.56, 3.84, 27.07], [-9.05, 1.69, 27.29], [-1.54, 10.49, 28.0], [-0.43, 8.12, 27.98], [-1.59, 6.22, 29.16], [-0.4, 4.04, 28.78], [-7.96, 2.27, 29.46], [-11.27, 0.56, 30.23], [0.4, 4.08, 53.49], [-10.45, 1.8, 52.8], [-2.91, 3.16, 52.79], [-7.16, 6.69, 51.69], [-1.27, 4.64, 51.63], [-5.48, 4.17, 50.75], [-11.32, 2.04, 50.53], [-3.65, 5.6, 49.74], [-8.13, 6.98, 49.45], [-6.89, 4.65, 48.76], [-0.93, 4.67, 47.74], [-3.15, 3.4, 47.07], [-10.7, 1.98, 46.85], [-4.37, 5.68, 45.96], [0.54, 4.15, 45.77], [-7.12, 4.68, 45.01], [-2.21, 3.13, 44.81], [-7.89, 6.83, 43.94], [-3.42, 5.41, 43.7], [-5.64, 4.15, 43.04], [0.36, 4.14, 42.0], [-10.43, 1.8, 41.33], [-2.86, 3.24, 41.1], [-7.21, 6.73, 40.23], [-1.11, 4.68, 40.02], [-5.46, 4.14, 39.27], [-11.36, 2.08, 39.06], [-3.7, 5.58, 38.19], [-8.15, 7.01, 37.96], [-6.93, 4.67, 37.3], [-0.86, 4.52, 36.35], [-3.22, 3.35, 35.61], [-10.65, 1.92, 35.32], [-4.37, 5.75, 34.46], [0.44, 4.3, 34.28], [-7.14, 4.7, 33.54], [-2.26, 3.14, 33.34], [-7.9, 6.83, 32.44], [-3.47, 5.35, 32.22], [-5.61, 4.09, 31.51], [-0.6, 0.48, 53.49], [-8.45, 9.01, 52.8], [-0.91, 10.36, 52.79], [-8.16, 3.09, 51.69], [-2.27, 1.04, 51.63], [-6.48, 0.56, 50.75], [-9.32, 9.24, 50.53], [-4.65, 1.99, 49.74], [-9.13, 3.37, 49.45], [-7.89, 1.05, 48.76], [-1.93, 1.06, 47.74], [-1.15, 10.6, 47.07], [-8.7, 9.19, 46.85], [-5.37, 2.08, 45.96], [-0.46, 0.54, 45.77], [-8.12, 1.07, 45.01], [-0.21, 10.34, 44.81], [-8.89, 3.23, 43.94], [-4.42, 1.8, 43.7], [-6.64, 0.55, 43.04], [-0.64, 0.54, 42.0], [-8.43, 9.01, 41.33], [-0.86, 10.44, 41.1], [-8.21, 3.12, 40.23], [-2.11, 1.07, 40.02], [-6.46, 0.53, 39.27], [-9.36, 9.29, 39.06], [-4.7, 1.98, 38.19], [-9.15, 3.41, 37.96], [-7.93, 1.07, 37.3], [-1.93, 1.11, 36.26], [-1.19, 10.54, 35.58], [-8.66, 9.28, 35.3], [-5.34, 2.03, 34.51], [-0.55, 0.57, 34.26], [-8.76, 1.22, 33.65], [-0.15, 10.32, 33.33], [-8.98, 3.35, 32.47], [-4.36, 1.7, 32.26], [-6.52, 0.25, 31.79], [1.4, 7.69, 53.49], [-9.45, 5.41, 52.8], [-1.91, 6.76, 52.79], [-6.16, 10.3, 51.69], [-0.27, 8.24, 51.63], [-4.48, 7.77, 50.75], [-10.32, 5.64, 50.53], [-2.65, 9.2, 49.74], [-7.13, 10.58, 49.45], [-5.89, 8.26, 48.76], [0.07, 8.27, 47.74], [-2.15, 7.0, 47.07], [-9.7, 5.59, 46.85], [-3.37, 9.29, 45.96], [1.54, 7.75, 45.77], [-6.12, 8.28, 45.01], [-1.21, 6.74, 44.81], [-6.89, 10.44, 43.94], [-2.42, 9.01, 43.7], [-4.64, 7.76, 43.04], [1.36, 7.75, 42.0], [-9.43, 5.4, 41.33], [-1.86, 6.84, 41.1], [-6.21, 10.33, 40.23], [-0.11, 8.28, 40.02], [-4.46, 7.74, 39.27], [-10.36, 5.69, 39.06], [-2.7, 9.18, 38.19], [-7.15, 10.62, 37.96], [-5.93, 8.27, 37.3], [0.13, 8.3, 36.27], [-2.08, 6.93, 35.64], [-9.69, 5.64, 35.33], [-3.19, 9.07, 34.53], [1.59, 7.79, 34.28], [-6.2, 8.43, 33.22], [-1.02, 6.52, 33.44], [-7.21, 10.64, 32.1], [-2.42, 8.91, 32.17], [-4.63, 7.76, 31.39]], "largest_force_eV_per_A": 0.038}, "run_times": ["structure search with the learned potential PET-MAD and D3 (232 atoms): 529 s on 16 vCPUs (Intel Xeon).", "r²SCAN+rVV10 potentials and edges of a bulk crystal in our DFT code, 2 runs (8 to 20 atoms): 6 to 8 s each on 16 vCPUs (AMD EPYC).", "HSE06 band edges of a bulk crystal in our DFT code, 2 runs (8 to 20 atoms): 18 to 24 s each on 16 vCPUs (AMD EPYC, Intel Xeon).", "r²SCAN+rVV10 relaxation of a slab in our DFT code, 5 runs (112 to 232 atoms): 194 to 3,703 s each on 16 vCPUs (Intel Xeon).", "r²SCAN+rVV10 single point of a slab in our DFT code, 5 runs (112 to 232 atoms): 64 to 476 s each on 16 vCPUs (AMD EPYC, Intel Xeon)."]}